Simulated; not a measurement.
{"reaction": "MoF5 + (CH3)2NNH2 → Mo(CH3N(CH3)NH)F4 + HF", "what": "Protolysis in the gas: the CH3N(CH3)NH of (CH3)2NNH2 takes the place of F on Mo, and that leaves with its H.", "about": "One reaction of two uncharged molecules in the gas. The first is a precursor for atomic layer or chemical vapour deposition, a fragment of one or the product of its earlier exchanges, and the other a co-reactant, etchant, by-product or radical that it may meet. Such reactions run where doses overlap, and are only analogues of those on a surface. The reaction was listed by rule, so the same pair may react faster in another way, and its molecules may never have been made. Each is taken as a monomer, though some, such as BH3 and many of Al's, dimerise. Formulas show which atoms are joined, and no multiple bonds.", "method": {"program": "PySCF 2.15.1, in Gaussian basis sets with density fitting. Elements beyond Kr have scalar-relativistic core potentials, and lighter ones no relativity.", "search": "The learned potential OrbMol-v2 searched each molecule's shapes, conformers and spins. It sought the path from random guesses with the bonds half made, and by drawing the free molecules together, and followed each saddle down on both sides. Isomers of one complex are taken to interconvert freely.", "structures": "The lowest few forms of each molecule and the lowest path's saddles were relaxed in ωB97X-D3(BJ), in def2-TZVP with def2-SVP on C and H. So were that path's intermediates, and the reactants' complex and the deepest one where the potential binds them by over 34 kJ/mol, in one whole spin. That functional also gave the harmonic vibrations (by finite differences), the dipoles, the Mayer bond orders and the Hirshfeld charges, whose free atoms are spherical, spin-restricted Hartree–Fock ones.", "energies": "Single points on those structures in def2-TZVPD, with no counterpoise correction. ωB97M-V is the main method, and each molecule has the spin that is lowest in it. Open shells are unrestricted, and so is a singlet saddle, pair's complex or molecule with a partly filled d shell, where ωB97X-D3(BJ) finds that lower. Those states were tested for stability only in that functional, from which the others start. The d⁰ molecules of Cr, Ru and Os were tested too, unless a doubt says otherwise, but are taken as open shells only where all four functionals prefer that by 8 kJ/mol or more, since exact exchange favours it. Other singlet molecules are restricted and untested. r²SCAN has no exact exchange, and usually puts barriers too low. Spin–orbit coupling is left out, but for the levels of free O, OH and halogen atoms, which are from separate first-order PBE0 runs in our DFT code.", "thermal_terms": "Ideal gases at 1 bar, of rigid rotors with unscaled harmonic vibrations, each in one conformer. The entropy of modes under about 100 cm⁻¹ is damped by Grimme's formula. All the methods share these terms.", "rates": "Transition-state theory from the free reactants over each saddle, with Eckart's tunnelling. That is in series with their meeting, as hard spheres 5 Å across, and with the products' parting, by detailed balance with such a meeting (or for a single product, with its falling apart at kT/h). They're forward rates, in the limit of high pressure, with any complex in a steady state. An error of 10 kJ/mol changes one eightfold at 300 °C. The shared entropies' error can be tenfold too, and isn't in the spread."}, "known_errors": ["Against measurements on small molecules, ωB97M-V missed three of our five marks. Its reaction enthalpies are off by 7 kJ/mol on average (8%) in 27 cases with no transition metal, which passed, and by 20 (24%) in 14 with one, which missed. Its 16 rates of abstraction are off threefold on average, which passed. Its 12 other rates are off twentyfold, and their changes between like cases by 106%, which missed. The worst are its only two of transition metals: Ti(NMe2)4 with NH3 is ten million times too slow, for no known reason, and Fe(CO)4 with H2, which changes spin, 20,000 times too fast. Its 20 activation energies are off by 7 kJ/mol (42%), which missed. In that order CCSD(T), which lacks that Ti case, is off by 6%, 16%, elevenfold, eightfold and 21%. Four more cases have no calculated rate. Nearly all the rates are of silanes and germanes, and none is of Mo, W, Ru, Rh or Ir, nor of an exchange between centres, a silylation, an addition to an oxo or a transfer of O.", "In 47 random cases with a rate, most of them small, a separate search from other random starts gave one over ten times higher in 1 (2%), by 300,000 times, and over ten times lower in 2.", "DFT refines only the potential's lowest saddle for a stage, unless that fails. "], "molecules": {"MoF5": {"spin": "doublet", "reacting_bonds": ["Mo–F 1.81 Å, order 0.96"], "charges_e": ["Mo +1.08"], "dipole_D": 0.73, "symmetry_number": 2}, "(CH3)2NNH2": {"spin": "singlet", "reacting_bonds": ["H–N 1.01 Å, order 0.99"], "dipole_D": 1.7, "symmetry_number": 1}, "Mo(CH3N(CH3)NH)F4": {"spin": "doublet", "reacting_bonds": ["Mo–N 1.98 Å, order 0.99; summed over that group's 2 donor atoms, 1.59"], "charges_e": ["Mo +0.92"], "dipole_D": 5.8, "symmetry_number": 1}, "HF": {"spin": "singlet", "reacting_bonds": ["H–F 0.93 Å, order 0.97"], "dipole_D": 1.9, "symmetry_number": 1}}, "reaction_enthalpy_at_298_K_kJ_mol": {"ωB97M-V": -62.6, "PW6B95-D3(BJ)": -68.0, "PBE0-D3(BJ)": -65.5, "r²SCAN-D4": -56.4, "range": "11.6 kJ/mol, 18% of their mean size", "signs": "agree"}, "of_which_zero_point_kJ_mol": -4.2, "reaction_entropy_at_298_K_J_mol_K": -46.9, "ωB97M-V_reaction_free_energy_at_1_bar_kJ_mol": {"100 °C": -45.3, "200 °C": -41.2, "300 °C": -37.5, "400 °C": -33.9}, "paths": [{"whole_spin": "doublet", "tries": 128, "path": "The lowest found. A lower one may exist.", "stages": [{"saddle_between": "the reactants' complex and the products' complex, by descents on the potential, whose saddle is like this one", "imaginary_mode_cm-1": "572i", "enthalpy_over_the_free_reactants_at_298_K_kJ_mol": {"ωB97M-V": -67.7, "PW6B95-D3(BJ)": -71.4, "PBE0-D3(BJ)": -72.0, "r²SCAN-D4": -81.2, "range": "13.5 kJ/mol, 18% of their mean size", "signs": "agree"}, "of_which_zero_point_kJ_mol": -0.8, "entropy_at_298_K_J_mol_K": -205.8, "parting": ["Mo–F 2.21 Å, order 0.40", "H–N 1.33 Å, order 0.36"], "forming": ["Mo–N 2.09 Å, order 0.72; summed over that group's 2 donor atoms, 1.20", "H–F 1.11 Å, order 0.56"], "charge_on_the_first_reactants_atoms_e": -0.37, "spin_on_them": 0.99, "structure_Å": "Mo 0.00 0.00 0.00; F -0.62 0.12 -1.75; F 0.92 1.93 -0.57; F 1.25 0.12 1.39; F 1.28 -1.14 -0.75; F -0.97 -1.44 0.64; C -2.86 0.58 1.22; H -2.40 -0.05 1.99; H -3.52 -0.04 0.60; H -3.44 1.40 1.69; N -1.81 1.15 0.36; C -2.34 2.01 -0.71; H -2.91 2.84 -0.26; H -1.51 2.40 -1.31; H -2.99 1.41 -1.35; N -0.71 1.67 1.04; H 0.21 2.20 0.24; H -0.79 1.66 2.05"}], "lowest_complexes_found": [{"what": "the reactants' complex", "enthalpy_over_the_free_reactants_at_298_K_kJ_mol": {"ωB97M-V": -149.5, "PW6B95-D3(BJ)": -144.4, "PBE0-D3(BJ)": -140.1, "r²SCAN-D4": -148.3, "range": "9.4 kJ/mol, 6% of their mean size", "signs": "agree"}, "entropy_at_298_K_J_mol_K": -191.3, "parting": ["Mo–F 1.84 Å, order 0.89", "H–N 1.02 Å, order 0.98"], "forming": ["Mo–N 2.27 Å, order 0.48; summed over that group's 2 donor atoms, 0.51", "H–F 2.20 Å, order 0.00"], "charge_on_the_first_reactants_atoms_e": -0.26, "spin_on_them": 0.99}]}], "rates": {"°C": [100, 200, 300, 400], "log10_rate_constant_cm3_per_molecule_and_s": {"ωB97M-V": [-9.5, -9.7, -10.6, -11.3], "PW6B95-D3(BJ)": [-9.5, -9.6, -10.3, -11.1], "PBE0-D3(BJ)": [-9.5, -9.6, -10.2, -11.0], "r²SCAN-D4": [-9.5, -9.4, -9.7, -10.3], "range": [0.0, 0.3, 0.9, 1.0]}, "ωB97M-V_log10_chance_per_collision": [0.0, -0.3, -1.2, -2.0], "ωB97M-V_limited_at_300_°C_by": "a saddle", "ωB97M-V_tunnelling_factor_at_the_highest_saddle": [1.0, 1.0, 1.0, 1.0]}, "doubts": ["Some of these results are doubtful; see the notes after them."], "notes_on_the_results": {"doubts": ["Its highest saddle lies below the free reactants in electronic energy, where transition-state theory overstates the rate. No barrier was sought on the way into the complex before it."]}, "run_times": ["search over shapes, conformers and spins, with the learned potential OrbMol-v2, 4 runs (2 to 16 atoms): 12 to 42 s each on 4 vCPUs (AMD EPYC, Intel Xeon).", "ωB97X-D3(BJ) relaxations and vibrations, and single points in four functionals, in PySCF (6 atoms): 1,001 s on 16 vCPUs (AMD EPYC).", "ωB97X-D3(BJ) relaxations and vibrations, and single points in four functionals, in PySCF, 2 runs (2 to 12 atoms): 10 to 291 s each on 4 vCPUs (AMD EPYC).", "ωB97X-D3(BJ) relaxations and vibrations, and single points in four functionals, in PySCF (16 atoms): 2,827 s on 8 vCPUs (AMD EPYC).", "search for a reaction's path, with the learned potential OrbMol-v2, 2 runs (18 atoms): 610 to 635 s each on 16 vCPUs (AMD EPYC).", "ωB97X-D3(BJ) saddle search and vibrations, and single points in four functionals, in PySCF (18 atoms): 2,041 s on 16 vCPUs (AMD EPYC).", "ωB97X-D3(BJ) relaxation of a complex, its vibrations, and single points in four functionals, in PySCF (18 atoms): 3,365 s on 16 vCPUs (AMD EPYC)."]}